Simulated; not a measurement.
{"film": "amorphous In–Mg–Zn oxide (In:Mg:Zn = 3:1:2)", "defect": "one H in an oxygen vacancy", "series": "Single H atoms in oxygen vacancies in amorphous In–Mg–Zn oxide (In:Mg:Zn = 3:1:2), from site to site", "method": "Plane-wave PAW DFT in our DFT code, at the one k-point (¼, ¼, ¼) and at the film's own fixed lattice. r²SCAN found the structures, with the middle of a smooth cutoff at 330 eV in the searches and then at 540 eV. HSE06, DD-PBE0 and HISS are single points at those structures, at 510 eV. DD-PBE0 has 1/ε∞ = 0.265 of exact exchange, by the film's calculated ε∞, and HISS is a double range-separated hybrid. An even number of electrons was relaxed without spin, and then tested for a lower magnetic state in r²SCAN, but in the hybrids only at saddles with a narrow gap. \"HSE06, relaxed\" is no single point, but has each structure converged again in HSE06. At each charge DFT relaxed starting structures about the site, and for a full shell that stayed there a learned potential proposed more. The lowest form at the site was taken, which needn't be the lowest in the cell. Where hops were searched, it then settled, step by step, into any lower minimum that it reaches with its electrons kept, either over less than 0.2 eV or, if that minimum is no hop away, by a way no higher than its lowest hop. Values are for the settled form unless they say otherwise. Only forms with the H on metal were searched, and a hydroxyl beside trapped electrons may lie lower, as one did by 1.1 eV in r²SCAN in a cell of amorphous SnO₂. Further electrons count as the defect's if a metal within 4.2 Å of the H has a good share of them, so their trap may be a new bond beside it. Some starts at −1 moved metals, an O or the H by 1 to 3 Å to make room for one, and how fast such a form arises is unknown. The learned potential followed up only the first round of those starts, and only where that gave a new or lower form. A hop moves an O or H by over 1.5 Å to another site, or changes what an H is bonded to. It keeps any trapped electrons at every minimum and saddle on its way, and in r²SCAN has a barrier back of at least 0.15 eV. Its barrier is r²SCAN's highest saddle over the start, with no zero-point energy or correction for images. Where it has several, those within 0.1 eV of that one were tested too, and some lower ones, as where its prefactor is large. Its rate adds the waiting time over any of them that lengthens the wait by a quarter or more in some method. An untested one may still be the slowest. A rate is along that one way, and counts no time in any minimum but the start. A hop's end may fall further. A single hop may be undone, so these aren't the activation energies of diffusion. Climbing-image nudged elastic bands (NEBs) ran towards the likeliest neighbouring minima. A saddle was sought at each hump, and any that converged was relaxed down both sides, until saddles, or NEBs with no hump, joined the two ends, or a few rounds had run. The lowest hops found are given, with each sort of end in turn. Rates are from harmonic transition-state theory with quantum modes and no thermal expansion, times Skodje and Truhlar's tunnelling factor for a parabolic barrier. A prefactor is one saddle's rate divided by exp(−barrier/kT), so it includes the zero-point energy, which the barrier leaves out. Every method's rate has r²SCAN's prefactor, in which any other mode within 15 cm⁻¹ of zero counts as 15. The modes are the whole cell's, at the lower cutoff. Structures and charges are r²SCAN's. A metal counts as bonded to O and to H within 2.65 and 2.45 Å for In, 2.65 and 2.45 Å for Mg and 2.5 and 2.25 Å for Zn. A bond to O is broken or made if it passes that by 0.15 Å on both sides. Coordinates are in Å from the O, the vacant site, the H or the middle of two H.", "film's_making": "The film is modelled by 6 cubic and periodic cells of 162 atoms, with no surface and no hydrogen of their own. They're fully oxidised (In at +3, Mg at +2, Zn at +2), so no cation dopes them, and they have no carriers. A learned potential cooled each from a melt, at 30 K/ps from 1,900 to 700 K, at no pressure. Its cations began mixed at random, and cells so small can't show whether they would separate. 1 more of this film's cells was dropped for beginning to crystallise. r²SCAN relaxed the cells to zero pressure, though a cube keeps a shear stress, mostly of 1 to 2 GPa, and aged them: it put a vacancy (neutral, and +2) or a proton at each O, or a hydride beside each metal atom, relaxed, undid that and relaxed again, and kept forms that were over 0.04 eV lower with no O–O or metal–metal bond. A wider search can still find lower ones. A sputtered or ALD film isn't made so, and its structure may differ.", "known_errors": "A random sample of defects was repeated, across some tens of amorphous oxides of In or Sn with various other cations. At the same structures, 55 r²SCAN barriers differed in VASP by 0.04 eV (root mean square; 5% of their mean). Against the RPA at the same structures, 227 barriers differed by 14% of their mean in r²SCAN, 8% in HSE06, 7% in DD-PBE0 and 18% in HISS (root mean squares). On average r²SCAN's were 7% lower, and HISS's 7% higher. The following tests are of the same methods in amorphous In–Ga–Zn oxides, and not in this film. At 34 sites r²SCAN's search was repeated with twice the effort and another seed. Of their 50 lowest barriers, 37 stayed within 0.05 eV. The rest moved by a median of 24%, and three several-fold, mostly as the defect began in another form. At the full cutoff and with opposite finite differences, 12 hops' r²SCAN prefactors moved by 0.08 of a decade (root mean square; 20%), but the harmonic approximation itself wasn't tested. Converged again in cells eight times as large, in r²SCAN at the lower cutoff, 61 barriers moved by 0.10 eV (root mean square; 12% of their mean), and most where the defect rearranges the film widely. Nine more had saddles whose filled level lay over r²SCAN's conduction edge or within 0.3 eV of it, and at least four of those ionised. Even with their electrons kept at the defect, the nine fell by 25% on average (17% in HSE06 at those structures), and two by over 75%.", "lab_check": "Nothing that this method gives for defects in this film has been checked against measurements. Against six measured amorphous oxides with Sn or Mg, HSE06's gaps were on average 31% too narrow, and HISS's and DD-PBE0's 12 and 15% off (root mean squares). What follows is of the same method in oxides of In, Ga and Zn alone. We found no measured barrier or rate that is known to be this defect's, so these values are unchecked. Models of films' anneals and transistors' drift that were built on like calculations have missed their tests against measurements.", "cell": {"atoms": "In36 Mg12 Zn24 O90", "side_Å": 12.77, "film's_density_g/cm³": 5.93}, "site": "cell 1, site 90 (In2MgZn), an O that was chosen at random, apart from its cell's others", "charges": [{"charge": "+1", "start": {"vacant_O_site_in_the_perfect_film": {"its_metals_(and_how_many_O_each_has)": "Zn at 1.85 Å (3 O), Mg at 2.06 Å (5 O), In at 2.08 Å (5 O), In at 2.54 Å (6 O)", "Bader_charge_e": -1.35, "electron's_potential_energy_over_the_mean_at_O_eV": -0.68}, "hydrogen_is": "H on metal", "hydrogen": [{"nearest_O_Å": 2.406, "its_metals": "In at 1.71 Å (3 O)", "Bader_charge_e": -0.35}]}, "search": "89 relaxations at neighbouring places, 37 NEBs and 45 saddles", "ionising": "It can give electrons to the conduction band, as it becomes a hydroxyl. In r²SCAN the lowest such way found has its top 1.63 eV over the start. That is only an upper bound, and has no rate, since the band lies well over its true edge at this k-point.", "hops": [{"hop": "from H on metal to a hydroxyl", "saddles_on_the_way": 2, "H_moves_Å": [3.0], "film's_change": {"furthest_move": "Zn by 1.59 Å", "move_over_0.5_Å": "1 Zn and 3 O", "bonds_broken": "1 Mg–O and 2 Zn–O", "bonds_made": "1 Mg–O and 1 Zn–O"}, "saddle": {"its_unstable_mode_moves_most": "H", "hydrogen": [{"nearest_O_Å": 1.662, "its_metals": "Zn at 1.80 Å (3 O), In at 1.92 Å (3 O)", "Bader_charge_e": -0.12}], "atoms_within_3.5_Å_of_the_moving_H_xyz": "H 0.00 0.00 0.00; O -0.30 0.46 -1.57; Zn 1.33 -0.09 1.21; In -1.24 -1.23 0.80; Zn 0.02 -1.31 -2.18; O 2.50 0.79 -0.10; O -2.60 0.26 0.44; In 1.39 1.70 -1.71; O -1.45 -2.12 -1.12; O 0.35 2.88 -0.14; Zn -2.18 0.78 -2.09; O 1.61 -2.04 1.79; O 1.91 -1.81 -1.81; O 1.75 1.50 2.41; In 0.05 2.84 1.88", "imaginary_wavenumber_cm⁻¹": 840}, "end": {"hydrogen_is": "a hydroxyl", "hydrogen": [{"nearest_O_Å": 0.974, "next_O_Å": 2.23, "between_those_O_Å": 2.97, "nearest_O's_metals": "Zn at 1.99 Å (4 O), Zn at 2.07 Å (4 O), In at 2.20 Å (6 O)", "Bader_charge_e": 0.59}], "trapped_electrons": {"of_the_highest_filled_level": "In with 3 O has 22% (and gains 0.76 e), Zn with 3 O has 16% (and gains 0.32 e)", "closest_of_those_metals": "In–Zn at 2.69 Å, against 3.27 in the perfect film"}}, "end_over_the_start_eV": {"r²SCAN": -0.91, "HSE06": -1.02, "DD-PBE0": -1.01, "HISS": -0.93, "HSE06, relaxed": -1.01}, "barrier_eV": {"r²SCAN": 0.78, "HSE06": 0.84, "DD-PBE0": 0.86, "HISS": 1.0, "HSE06, relaxed": 0.84}, "barrier's_range_across_methods": {"eV": 0.22, "percent_of_their_mean": 26}, "zero-point_change_eV": -0.03, "rates": {"100 °C": {"prefactor_THz": 12.0, "log10_of_the_rate_per_second": {"r²SCAN": 2.5, "HSE06": 1.8, "DD-PBE0": 1.4, "HISS": -0.5, "HSE06, relaxed": 1.8}, "range_in_decades": 3.0, "H's_rate_over_D's": 2.1}, "250 °C": {"prefactor_THz": 8.3, "log10_of_the_rate_per_second": {"r²SCAN": 5.4, "HSE06": 4.8, "DD-PBE0": 4.6, "HISS": 3.2, "HSE06, relaxed": 4.8}, "range_in_decades": 2.2, "H's_rate_over_D's": 1.7}, "400 °C": {"prefactor_THz": 6.9, "log10_of_the_rate_per_second": {"r²SCAN": 7.0, "HSE06": 6.6, "DD-PBE0": 6.4, "HISS": 5.3, "HSE06, relaxed": 6.6}, "range_in_decades": 1.7, "H's_rate_over_D's": 1.6}}}, {"hop": "from H on metal to a hydroxyl", "saddles_on_the_way": 1, "H_moves_Å": [1.71], "film's_change": {"furthest_move": "O by 0.48 Å", "bonds_broken": "1 In–O", "bonds_made": "1 In–O"}, "saddle": {"its_unstable_mode_moves_most": "H", "hydrogen": [{"nearest_O_Å": 1.533, "its_metals": "In at 1.85 Å (3 O)", "Bader_charge_e": -0.01}], "atoms_within_3.5_Å_of_the_moving_H_xyz": "H 0.00 0.00 0.00; O -0.48 1.23 0.78; In -0.71 -1.15 -1.26; Mg -0.76 -0.13 2.40; O -2.25 0.21 -1.53; O 1.21 -0.20 2.49; O -2.29 -0.91 1.34; In -2.49 1.31 0.15; In 0.71 2.78 -0.11; Mg 1.50 -1.97 1.67; O 2.44 1.70 0.56; O 2.38 -2.27 -0.07; Zn 3.26 -0.56 -0.65", "imaginary_wavenumber_cm⁻¹": 1024}, "end": {"hydrogen_is": "a hydroxyl", "hydrogen": [{"nearest_O_Å": 0.986, "next_O_Å": 2.54, "between_those_O_Å": 2.78, "nearest_O's_metals": "In at 2.16 Å (5 O), In at 2.21 Å (5 O), Mg at 2.32 Å (5 O)", "Bader_charge_e": 0.52}], "trapped_electrons": {"of_the_highest_filled_level": "In with 3 O has 31% (and gains 0.91 e)"}}, "end_over_the_start_eV": {"r²SCAN": -0.06, "HSE06": -0.11, "DD-PBE0": -0.08, "HISS": 0.05, "HSE06, relaxed": -0.1}, "barrier_eV": {"r²SCAN": 0.78, "HSE06": 0.85, "DD-PBE0": 0.88, "HISS": 1.04, "HSE06, relaxed": 0.85}, "barrier's_range_across_methods": {"eV": 0.25, "percent_of_their_mean": 29}, "zero-point_change_eV": -0.05, "rates": {"100 °C": {"prefactor_THz": 18.0, "log10_of_the_rate_per_second": {"r²SCAN": 2.7, "HSE06": 1.8, "DD-PBE0": 1.4, "HISS": -0.8, "HSE06, relaxed": 1.8}, "range_in_decades": 3.4, "H's_rate_over_D's": 2.5}, "250 °C": {"prefactor_THz": 9.3, "log10_of_the_rate_per_second": {"r²SCAN": 5.4, "HSE06": 4.8, "DD-PBE0": 4.5, "HISS": 3.0, "HSE06, relaxed": 4.8}, "range_in_decades": 2.5, "H's_rate_over_D's": 1.9}, "400 °C": {"prefactor_THz": 6.9, "log10_of_the_rate_per_second": {"r²SCAN": 7.0, "HSE06": 6.5, "DD-PBE0": 6.3, "HISS": 5.1, "HSE06, relaxed": 6.5}, "range_in_decades": 1.9, "H's_rate_over_D's": 1.7}}, "notes": ["At the end, in r²SCAN, the highest filled level lies over the conduction edge or within 0.3 eV of it, so in a larger cell the band may take its electrons."]}, {"hop": "H moves among the metals", "saddles_on_the_way": 4, "at_the_highest": "a rearrangement on the way", "H_moves_Å": [1.62], "film's_change": {"furthest_move": "O by 1.42 Å", "move_over_0.5_Å": "8 O, 2 Zn and 1 In", "bonds_broken": "4 In–O, 1 Mg–O and 2 Zn–O", "bonds_made": "3 In–O and 3 Zn–O"}, "saddle": {"its_unstable_mode_moves_most": "O", "hydrogen": [{"nearest_O_Å": 2.536, "its_metals": "Zn at 1.60 Å (3 O), In at 1.88 Å (4 O)", "Bader_charge_e": -0.36}], "moving_O's_metals": "Mg at 1.98 Å (4 O), In at 2.15 Å (5 O), In at 2.38 Å (4 O)", "atoms_within_3.5_Å_of_the_moving_O_xyz": "O 0.00 0.00 0.00; Mg 0.01 0.39 1.94; In 0.97 -0.70 -1.79; In -2.08 0.94 -0.66; H -0.96 2.34 -0.11; In 2.68 -0.20 0.85; Zn -2.05 -1.76 1.14; O -0.47 -2.32 -1.81; O 2.73 0.47 -1.19; O -0.88 -1.22 2.63; O 1.84 0.39 2.61; O -3.12 -0.86 -0.25; Zn -2.24 -1.65 -2.03; Zn -0.46 3.16 -1.39; O -2.26 0.24 -2.65", "imaginary_wavenumber_cm⁻¹": 89}, "end": {"hydrogen_is": "H on metal", "hydrogen": [{"nearest_O_Å": 2.573, "its_metals": "In at 1.91 Å (4 O), In at 2.12 Å (4 O), Zn at 2.24 Å (4 O)", "Bader_charge_e": -0.44}]}, "end_over_the_start_eV": {"r²SCAN": 0.65, "HSE06": 0.75, "DD-PBE0": 0.78, "HISS": 0.91, "HSE06, relaxed": 0.73}, "barrier_eV": {"r²SCAN": 0.9, "HSE06": 0.97, "DD-PBE0": 0.98, "HISS": 1.06, "HSE06, relaxed": 0.97}, "barrier's_range_across_methods": {"eV": 0.16, "percent_of_their_mean": 17}, "zero-point_change_eV": 0.02, "other_saddles_that_slow_it": [{"over_r²SCAN's_highest_eV": {"r²SCAN": -0.04, "HSE06": 0.01, "DD-PBE0": 0.02, "HISS": 0.07}, "imaginary_wavenumber_cm⁻¹": 55, "zero-point_change_eV": 0.0, "prefactor_THz": {"100 °C": 6.3, "250 °C": 7.3, "400 °C": 7.8}}], "rates": {"100 °C": {"prefactor_THz": 1.8, "log10_of_the_rate_per_second": {"r²SCAN": 0.1, "HSE06": -0.9, "DD-PBE0": -1.2, "HISS": -2.6, "HSE06, relaxed": -1.0}, "range_in_decades": 2.7, "H's_rate_over_D's": 0.8}, "250 °C": {"prefactor_THz": 2.1, "log10_of_the_rate_per_second": {"r²SCAN": 3.6, "HSE06": 2.9, "DD-PBE0": 2.7, "HISS": 1.8, "HSE06, relaxed": 2.9}, "range_in_decades": 1.9, "H's_rate_over_D's": 0.9}, "400 °C": {"prefactor_THz": 2.3, "log10_of_the_rate_per_second": {"r²SCAN": 5.6, "HSE06": 5.0, "DD-PBE0": 4.9, "HISS": 4.1, "HSE06, relaxed": 5.0}, "range_in_decades": 1.5, "H's_rate_over_D's": 1.0}}, "notes": ["Its rates, and H's over D's (in r²SCAN), count the other saddle given too, while the barrier and the prefactor beside them are those of r²SCAN's highest alone. A height over it is from single points at both saddles, as the search left them, with spin tested only at a narrow gap. Relaxed HSE06 takes HSE06's."]}]}], "note_on_the_runs": "A run of rough relaxations has up to four, with the time of all and the steps of the longest.", "run_times": ["rough r²SCAN relaxations of a search, in our DFT code, 27 runs (162 atoms): 429 to 3,624 s each on 4 vCPUs (AMD EPYC, Intel Xeon).", "rough r²SCAN bands, with their saddles and descents, in our DFT code, 37 runs (162 atoms): 162 to 7,611 s each on 4 vCPUs (AMD EPYC, AMD EPYC 9755, Intel Xeon).", "r²SCAN saddle search and single point, in our DFT code, 4 runs (162 atoms): 205 to 342 s each on 8 vCPUs (AMD EPYC, Intel Xeon).", "single points in HSE06, DD-PBE0, HISS, with the search for lower states, in our DFT code, 6 runs (162 atoms): 38 to 55 s each on one H100.", "HSE06 saddle search and single point, in our DFT code, 3 runs (162 atoms): 27 to 37 s each on one H100.", "r²SCAN relaxation and single point, in our DFT code, 3 runs (162 atoms): 172 to 290 s each on 8 vCPUs (AMD EPYC, AMD EPYC 9755, Intel Xeon).", "HSE06 relaxation and single point, in our DFT code, 3 runs (162 atoms): 25 to 35 s each on one H100.", "the whole cell's rough r²SCAN force constants, by finite differences, in our DFT code, 5 runs (162 atoms): 176 to 232 s each on one H100.", "single points in r²SCAN, HSE06, DD-PBE0, HISS, with the search for lower states, in our DFT code, 2 runs (162 atoms): 40 to 41 s each on one H100."]}